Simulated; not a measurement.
{"material": "Pm-3m SmRh(100) on P2₁/c HfO₂(10-1)", "family": "metals on semiconductors and insulators", "design": {"substrate": "HfO2", "film": "SmRh", "fit": 1}, "method": "One abrupt interface between two stoichiometric slabs in vacuum, at 0 K, with the film strained to the substrate. Indices are on the axes of each space group's standard setting. Each crystal was relaxed beforehand in r²SCAN+rVV10 in VASP. The learned potential PET-MAD ranked its faces and endings, and with D3 chose the arrangement, and but for magnetic metals and some other magnets set the film's thinning and inner displacements and each slab's far face, which DFT holds as they are. r²SCAN+rVV10 in our DFT code (PAW, 480 eV, dipole correction) relaxed up to 6 Å on each side of the interface, and the same atoms of each slab alone, for up to three pairs of endings. The values are those of the pair with the highest work of separation less the cost of its two cuts, which is the potential's less what the bare slabs gain in DFT. Band edges are those of the unstrained bulk crystals in HSE06, plus any spin–orbit shift from r²SCAN in VASP, lined up by the atoms' potentials in each slab's middle, and followed to the interface along any field there.", "check_against_measurements": {"summary": "The barriers were compared with published measurements on 249 pairs, whatever face was measured and with a pair's two barriers related by its measured gap, and were 0.45 eV off for electrons and 0.53 for holes (root mean square), with the largest misses on wide gaps. Their differences between two substrates under one metal beat predicting none, though for electrons only narrowly without the gaps of over 5 eV, but those between two metals on one substrate didn't: they were 0.44 eV off against 0.38, though 70% of those measured at 0.2 eV or more had the right sign. The works were compared with those of 62 pairs, mostly from liquid drops on ceramics or glass and then raised by 28% (the median by which the solid metals' calculated surface energies exceed their liquids' measured surface tensions), and were 0.76 J/m² too high on average, most of all on nitrides, SiC and diamond, and their differences were worse than predicting none (1.04 against 0.54 J/m²). The dipole is unchecked. Where two metals' barriers were calculated to differ by 0.65 eV or more, the measured difference was typically a third of that, so a ranking of metals is the calculation's, and may not hold in real contacts. The 25 electron barriers that were calculated at 0.6 eV or less, with 1.5 eV or more for holes, were 0.5 eV too low on average. About a fifth of the library was added after this comparison: most of its magnets, ordered alloys and semimetals, every crystal of over 24 atoms, and those with Pr, Nd or a noble gas. Eleven electron barriers with those metals, seven of them Cr's, were then 0.77 eV off, or 0.43 without Cr on BN, which was 2.2 eV too low. Three more were stopped unfinished.", "properties": {"electron barrier": {"bar": "missed, with an error in a change of substrate of 0.63 eV, against a bar of 0.40 and 1.31 for predicting no change", "least_change_taken_as_resolved": "0.65 eV"}, "hole barrier": {"bar": "missed, with an error in a change of substrate of 0.80 eV, against a bar of 0.40 and 1.71 for predicting no change", "least_change_taken_as_resolved": "0.8 eV"}}, "failed": {"a barrier's change between two metals on one substrate": "an error of 0.44 eV, against a bar of 0.40 and 0.38 for predicting no change", "work of separation": "an error in a change of 1.04 J/m², against a bar of 0.45 and 0.54 for predicting no change"}}, "known_limit": "Against measurements of liquid metals on crystals with a gap, this method's works of separation did worse than predicting no change. They are those of ideal, clean faces, and can be many times the measured ones, above all on diamond, SiC and nitrides. Where our DFT code holds a lanthanide's 4f shell in the core, it uses pslibrary's PAW files with an added f projector. That projector was set by agreement with VASP, so a repeat in VASP isn't wholly independent.", "warnings": ["The 4f electrons of Sm are held in the core, as for a trivalent atom, by pslibrary's PAW files with an added f projector that was set by agreement with VASP.", "Nothing tests how far the two crystals would react in time, or whether this interface could be grown. Other faces, endings or oxygen contents can give very different values."], "caution": "Some of these results are doubtful; see the notes after them.", "substrate": {"formula": "HfO2", "space_group": "P2_1/c", "lattice_lengths_A": [5.093, 5.17, 5.267], "face": "(10-1)", "cells_in_the_ending": 1, "outer_planes_before_relaxing": "O, HfO at 0.7 Å, HfO at 1.1 Å, O₂ at 1.9 Å (the cut goes through a plane of O₂, and leaves it partly filled, with O)", "on_the_relaxed_bare_face": "each element's outermost atom lies at a depth of 0.0 Å for O and 1.0 Å for Hf", "hse06_gap_eV": 5.67, "r2scan_rvv10_gap_without_spin_orbit_coupling_eV": 4.57, "spin_orbit_coupling_included": true, "bare_ionisation_energy_eV": 7.58, "bare_electron_affinity_eV": 1.91}, "film": {"formula": "SmRh", "space_group": "Pm-3m", "lattice_lengths_A": [3.468, 3.468, 3.468], "face": "(100)", "cells_in_the_ending": 1, "outer_planes_before_relaxing": "Sm, Rh at 1.7 Å", "on_the_relaxed_bare_face": "each element's outermost atom lies at a depth of 0.0 Å for Sm and 1.6 Å for Rh", "note": "The lattice lengths are the unstrained crystal's, and the bare levels the strained film's.", "bare_work_function_eV": 3.64}, "fit": "6 cells of SmRh(100) on 2 of HfO₂(10-1), with [010] along [101], in 69.3 Å² and 168 atoms; the film is strained by −0.6% and −3.4% in the plane and +1.9% along its normal", "values": {"electron_barrier_eV": 0.95, "hole_barrier_eV": 4.72, "work_of_separation_J_per_m2": 1.79, "shortest_distance_across_A": 2.22, "interface_dipole_eV": 0.78}, "standard_errors": {"work_of_separation_J_per_m2": 0.01, "electron_barrier_eV": 0.59, "hole_barrier_eV": 0.59, "interface_dipole_eV": 0.27, "shortest_distance_across_A": 0.13}, "definitions": {"electron_barrier_eV": "The substrate's conduction edge less the Fermi level.", "hole_barrier_eV": "The Fermi level less the substrate's valence edge.", "work_of_separation_J_per_m2": "The energy to part the interface into two relaxed slabs, with the film still strained.", "shortest_distance_across_A": "The shortest distance between an atom of the substrate and one of the film.", "interface_dipole_eV": "How far joining raises the film's levels against the substrate's, from where a common vacuum level puts them.", "standard_errors": "Rough allowances for tied endings, a field in a slab, charge in r²SCAN's bands or a semimetal's gap on the k-mesh. They aren't statistical, and leave out the method's own error."}, "search": ["the learned potential PET-MAD, with D3's dispersion, relaxed 32 placings of 2 pairs of endings, and has a work of separation of 1.97 J/m² for this one", "HfO₂ ends, before relaxing and in one cell of its face, in O, HfO at 0.7 Å, HfO at 1.1 Å, O₂ at 1.9 Å (the cut goes through a plane of O₂, and leaves it partly filled, with O)", "SmRh ends, before relaxing and in one cell of its face, in Sm, Rh at 1.7 Å", "the potential has no spin, and was given Y in place of Sm"], "other_endings": ["in the same DFT with SmRh ending in Rh, Sm at 1.7 Å, which ranks 0.03 J/m² behind: electron barrier 2.12 eV, hole barrier 3.55 eV, dipole +0.24 eV and work of separation 1.80 J/m², with a bare work function of 4.28 eV for SmRh and Rh–O nearest across (its joined cell's furthest atom, of Rh, moved 0.65 Å)", "another pair of endings ties with the first, in this ranking or in the potential's alone, so its values could have come first"], "bonding": "shortest distance across 2.22 Å (Sm–O, the film's atom first); contacts within 1.17 times their covalent radii and 0.7 Å of both atoms' shortest: Sm–O 11.5 per nm² at 2.22–2.91 Å, Sm–Hf 2.9 per nm² at 3.28–3.40 Å", "structure": {"cell_A": [[0.0, 6.701, 0.0], [-10.341, 0.0, 0.0], [0.0, 0.0, 46.08]], "symbols": "O Hf O O Hf O O Hf O O Hf O O Hf O O Hf O O Hf O O Hf O O Hf O O Hf O O Hf O O Hf O O Hf O O Hf O O Hf O O Hf O O Hf O O Hf O O Hf O O Hf O O Hf O O Hf O O Hf O O Hf O O Hf O O Hf O O Hf O O Hf O O Hf O O Hf O O Hf O O Hf O O Hf O O Hf O O Hf O O Hf O O Hf O O Hf O O Hf O O Hf O Rh Sm Rh Sm Rh Sm Rh Sm Rh Sm Rh Sm Rh Sm Rh Sm Rh Sm Rh Sm Rh Sm Rh Sm Rh Sm Rh Sm Rh Sm Rh Sm Rh Sm Rh Sm Rh Sm Rh Sm Rh Sm Rh Sm Rh Sm Rh Sm", "substrate_atoms": 120, "positions_from_the_learned_potential_A": [[-0.41, 5.87, 6.69], [-0.17, 0.94, 7.62], [-1.22, 2.89, 7.59], [-3.94, 2.55, 7.81], [-5.08, 4.4, 8.0], [-4.2, 6.37, 8.65], [-1.67, 0.72, 8.85], [-2.43, 2.69, 9.29], [-1.32, 4.68, 9.5], [-3.84, 4.21, 9.83], [-2.79, 6.15, 10.05], [-3.46, 1.39, 10.57], [-0.88, 2.51, 10.77], [-0.22, 4.4, 11.41], [-1.24, 6.39, 11.56], [-3.92, 5.92, 11.83], [-4.96, 1.22, 11.94], [-4.32, 3.14, 12.6], [-1.74, 4.24, 12.77], [-2.37, 6.17, 13.4], [-1.33, 1.45, 13.54], [-3.84, 0.97, 13.8], [-2.8, 2.94, 13.94], [-3.43, 4.88, 14.58], [-0.85, 5.98, 14.74], [-0.21, 1.21, 15.37], [-1.25, 3.19, 15.51], [-3.92, 2.71, 15.78], [-4.96, 4.68, 15.92], [-4.32, 6.62, 16.55], [-1.74, 1.02, 16.71], [-2.37, 2.96, 17.35], [-1.33, 4.93, 17.49], [-3.84, 4.45, 17.75], [-2.8, 6.43, 17.89], [-3.43, 1.66, 18.53], [-0.85, 2.76, 18.69], [-0.21, 4.7, 19.32], [-1.25, 6.67, 19.46], [-3.92, 6.19, 19.73], [-4.96, 1.47, 19.87], [-4.32, 3.4, 20.5], [-1.74, 4.5, 20.66], [-2.43, 6.42, 21.28], [-1.32, 1.63, 21.49], [-3.85, 1.24, 21.71], [-2.82, 3.21, 21.81], [-3.61, 5.09, 22.34], [-1.31, 6.36, 23.21], [-0.17, 1.52, 23.26], [-1.25, 3.44, 23.4], [-3.85, 2.99, 23.73], [-4.91, 4.94, 23.94], [-4.09, 0.13, 24.16], [-0.97, 1.54, 25.2], [-2.3, 3.24, 25.25], [-1.1, 5.01, 25.54], [-3.61, 4.83, 25.63], [-2.41, 6.68, 25.26], [-3.31, 1.68, 26.04], [-5.58, 5.87, 6.69], [-5.34, 0.94, 7.62], [-6.39, 2.89, 7.59], [-9.11, 2.55, 7.81], [-10.25, 4.4, 8.0], [-9.37, 6.37, 8.65], [-6.84, 0.72, 8.85], [-7.6, 2.69, 9.29], [-6.49, 4.68, 9.5], [-9.01, 4.21, 9.83], [-7.96, 6.15, 10.05], [-8.63, 1.39, 10.57], [-6.05, 2.51, 10.77], [-5.39, 4.4, 11.41], [-6.41, 6.39, 11.56], [-9.09, 5.92, 11.83], [-10.13, 1.22, 11.94], [-9.49, 3.14, 12.6], [-6.91, 4.24, 12.77], [-7.54, 6.17, 13.4], [-6.5, 1.45, 13.54], [-9.01, 0.97, 13.8], [-7.97, 2.94, 13.94], [-8.6, 4.88, 14.58], [-6.02, 5.98, 14.74], [-5.38, 1.21, 15.37], [-6.42, 3.19, 15.51], [-9.09, 2.71, 15.78], [-10.13, 4.68, 15.92], [-9.49, 6.62, 16.55], [-6.91, 1.02, 16.71], [-7.54, 2.96, 17.35], [-6.5, 4.93, 17.49], [-9.01, 4.45, 17.75], [-7.97, 6.43, 17.89], [-8.6, 1.66, 18.53], [-6.02, 2.76, 18.69], [-5.38, 4.7, 19.32], [-6.42, 6.67, 19.46], [-9.09, 6.19, 19.73], [-10.13, 1.47, 19.87], [-9.49, 3.4, 20.5], [-6.91, 4.5, 20.66], [-7.58, 6.42, 21.28], [-6.49, 1.62, 21.51], [-9.02, 1.24, 21.71], [-7.98, 3.2, 21.8], [-8.77, 5.09, 22.33], [-6.46, 6.34, 23.22], [-5.33, 1.52, 23.3], [-6.4, 3.45, 23.38], [-9.04, 2.98, 23.7], [-10.09, 4.94, 23.88], [-9.29, 0.14, 24.14], [-6.27, 1.53, 25.14], [-7.53, 3.23, 25.2], [-6.33, 4.97, 25.58], [-8.86, 4.81, 25.59], [-7.61, 6.64, 25.21], [-8.48, 1.65, 26.19], [-8.64, 6.61, 39.39], [-0.02, 4.93, 38.1], [-8.64, 6.61, 36.32], [-0.02, 4.94, 34.69], [-8.64, 6.61, 32.92], [-0.02, 4.94, 31.17], [-8.69, 6.61, 29.46], [-10.28, 4.93, 27.58], [-5.2, 6.61, 39.39], [-6.92, 4.93, 38.1], [-5.19, 6.61, 36.32], [-6.91, 4.94, 34.69], [-5.19, 6.61, 32.92], [-6.94, 4.94, 31.32], [-5.22, 6.57, 29.66], [-6.83, 4.94, 27.97], [-1.75, 6.61, 39.39], [-3.47, 4.93, 38.1], [-1.75, 6.61, 36.32], [-3.47, 4.94, 34.69], [-1.74, 6.61, 32.92], [-3.42, 4.94, 31.28], [-1.63, 6.58, 29.32], [-3.51, 4.93, 27.99], [-8.64, 3.26, 39.39], [-0.02, 1.58, 38.1], [-8.64, 3.26, 36.32], [-0.02, 1.59, 34.69], [-8.64, 3.26, 32.92], [-0.03, 1.59, 31.16], [-8.68, 3.27, 29.47], [-10.28, 1.58, 27.56], [-5.2, 3.26, 39.39], [-6.92, 1.58, 38.1], [-5.19, 3.26, 36.32], [-6.91, 1.59, 34.69], [-5.19, 3.26, 32.92], [-6.95, 1.59, 31.31], [-5.22, 3.3, 29.66], [-6.98, 1.6, 27.99], [-1.75, 3.26, 39.39], [-3.47, 1.58, 38.1], [-1.75, 3.26, 36.32], [-3.47, 1.59, 34.69], [-1.74, 3.26, 32.92], [-3.44, 1.59, 31.34], [-1.63, 3.29, 29.29], [-3.52, 1.58, 28.15]], "relaxed_positions_A": [[-0.41, 5.87, 6.69], [-0.17, 0.94, 7.62], [-1.22, 2.89, 7.59], [-3.94, 2.55, 7.81], [-5.08, 4.4, 8.0], [-4.2, 6.37, 8.65], [-1.67, 0.72, 8.85], [-2.43, 2.69, 9.29], [-1.32, 4.68, 9.5], [-3.84, 4.21, 9.83], [-2.79, 6.15, 10.05], [-3.46, 1.39, 10.57], [-0.88, 2.51, 10.77], [-0.22, 4.4, 11.41], [-1.24, 6.39, 11.56], [-3.92, 5.92, 11.83], [-4.96, 1.22, 11.94], [-4.32, 3.14, 12.6], [-1.74, 4.24, 12.77], [-2.37, 6.17, 13.4], [-1.33, 1.45, 13.54], [-3.84, 0.97, 13.8], [-2.8, 2.94, 13.94], [-3.43, 4.88, 14.58], [-0.85, 5.98, 14.74], [-0.21, 1.21, 15.37], [-1.25, 3.19, 15.51], [-3.92, 2.71, 15.78], [-4.96, 4.68, 15.92], [-4.32, 6.62, 16.55], [-1.74, 1.02, 16.71], [-2.37, 2.96, 17.35], [-1.33, 4.93, 17.49], [-3.84, 4.45, 17.75], [-2.8, 6.43, 17.89], [-3.43, 1.66, 18.53], [-0.85, 2.76, 18.69], [-0.21, 4.7, 19.32], [-1.25, 6.67, 19.46], [-3.92, 6.19, 19.73], [-4.96, 1.47, 19.87], [-4.32, 3.4, 20.5], [-1.74, 4.5, 20.66], [-2.38, 6.42, 21.32], [-1.32, 1.69, 21.46], [-3.83, 1.24, 21.69], [-2.8, 3.22, 21.83], [-3.52, 5.11, 22.41], [-1.02, 6.28, 22.86], [-0.17, 1.49, 23.29], [-1.24, 3.43, 23.41], [-3.85, 2.98, 23.71], [-4.93, 4.96, 23.94], [-4.12, 0.18, 24.25], [-1.16, 1.47, 25.11], [-2.34, 3.28, 25.25], [-1.18, 5.11, 25.51], [-3.68, 4.79, 25.66], [-2.63, 6.72, 25.57], [-3.38, 1.86, 26.21], [-5.58, 5.87, 6.69], [-5.34, 0.94, 7.62], [-6.39, 2.89, 7.59], [-9.11, 2.55, 7.81], [-10.25, 4.4, 8.0], [-9.37, 6.37, 8.65], [-6.84, 0.72, 8.85], [-7.6, 2.69, 9.29], [-6.49, 4.68, 9.5], [-9.01, 4.21, 9.83], [-7.96, 6.15, 10.05], [-8.63, 1.39, 10.57], [-6.05, 2.51, 10.77], [-5.39, 4.4, 11.41], [-6.41, 6.39, 11.56], [-9.09, 5.92, 11.83], [-10.13, 1.22, 11.94], [-9.49, 3.14, 12.6], [-6.91, 4.24, 12.77], [-7.54, 6.17, 13.4], [-6.5, 1.45, 13.54], [-9.01, 0.97, 13.8], [-7.97, 2.94, 13.94], [-8.6, 4.88, 14.58], [-6.02, 5.98, 14.74], [-5.38, 1.21, 15.37], [-6.42, 3.19, 15.51], [-9.09, 2.71, 15.78], [-10.13, 4.68, 15.92], [-9.49, 6.62, 16.55], [-6.91, 1.02, 16.71], [-7.54, 2.96, 17.35], [-6.5, 4.93, 17.49], [-9.01, 4.45, 17.75], [-7.97, 6.43, 17.89], [-8.6, 1.66, 18.53], [-6.02, 2.76, 18.69], [-5.38, 4.7, 19.32], [-6.42, 6.67, 19.46], [-9.09, 6.19, 19.73], [-10.13, 1.47, 19.87], [-9.49, 3.4, 20.5], [-6.91, 4.5, 20.66], [-7.55, 6.42, 21.33], [-6.49, 1.69, 21.46], [-9.0, 1.23, 21.7], [-7.97, 3.21, 21.84], [-8.68, 5.11, 22.41], [-6.18, 6.28, 22.86], [-5.33, 1.51, 23.27], [-6.39, 3.45, 23.39], [-9.04, 2.96, 23.71], [-10.1, 4.94, 23.91], [-9.33, 0.15, 24.27], [-6.46, 1.42, 24.95], [-7.5, 3.26, 25.26], [-6.39, 5.07, 25.5], [-8.9, 4.75, 25.66], [-7.78, 6.67, 25.51], [-8.53, 1.78, 26.32], [-8.8, 6.62, 39.81], [-0.19, 4.95, 38.51], [-8.8, 6.63, 36.73], [-0.18, 4.95, 35.1], [-8.8, 6.63, 33.34], [-0.18, 4.97, 31.49], [-8.84, 6.62, 29.71], [-10.38, 4.95, 27.72], [-5.36, 6.62, 39.81], [-7.08, 4.95, 38.51], [-5.35, 6.63, 36.73], [-7.08, 4.95, 35.1], [-5.35, 6.63, 33.34], [-7.1, 4.95, 31.64], [-5.41, 6.57, 29.94], [-6.94, 4.94, 28.16], [-1.91, 6.62, 39.81], [-3.63, 4.95, 38.51], [-1.91, 6.63, 36.73], [-3.63, 4.95, 35.1], [-1.91, 6.63, 33.34], [-3.56, 4.96, 31.58], [-1.63, 6.56, 29.45], [-3.64, 4.9, 28.14], [-8.8, 3.27, 39.81], [-0.19, 1.6, 38.51], [-8.8, 3.28, 36.73], [-0.18, 1.6, 35.1], [-8.8, 3.28, 33.34], [-0.21, 1.6, 31.48], [-8.85, 3.31, 29.72], [-10.37, 1.63, 27.79], [-5.36, 3.27, 39.81], [-7.08, 1.6, 38.51], [-5.35, 3.28, 36.73], [-7.08, 1.6, 35.1], [-5.35, 3.28, 33.34], [-7.11, 1.6, 31.66], [-5.36, 3.31, 29.99], [-7.1, 1.65, 28.27], [-1.91, 3.27, 39.81], [-3.63, 1.6, 38.51], [-1.91, 3.28, 36.73], [-3.63, 1.6, 35.1], [-1.91, 3.28, 33.34], [-3.6, 1.59, 31.68], [-1.7, 3.33, 29.54], [-3.6, 1.56, 28.39]], "largest_force_eV_per_A": 0.061}, "notes_on_the_results": {"warnings": ["HfO₂'s bare levels, and so the dipole, are those of its partly filled plane, and may be far from a real surface's. So may the line-up, where the crystals hardly bond."]}, "run_times": ["structure search with the learned potential PET-MAD and D3 (168 atoms): 373 s on 16 vCPUs (AMD EPYC).", "r²SCAN+rVV10 potentials and edges of a bulk crystal in our DFT code (12 atoms): 13 s on 16 vCPUs (AMD EPYC).", "HSE06 band edges of a bulk crystal in our DFT code (12 atoms): 9 s on 16 vCPUs (AMD EPYC).", "r²SCAN+rVV10 relaxation of a slab in our DFT code, 4 runs (48 to 168 atoms): 54 to 1,872 s each on 16 vCPUs (AMD EPYC, Intel Xeon).", "r²SCAN+rVV10 single point of a slab in our DFT code (168 atoms): 589 s on 60 vCPUs (Intel Xeon).", "r²SCAN+rVV10 single point of a slab in our DFT code, 2 runs (48 to 120 atoms): 36 to 247 s each on 16 vCPUs (AMD EPYC, Intel Xeon).", "r²SCAN+rVV10 single point of a slab in our DFT code (48 atoms): 244 s on 16 vCPUs (AMD EPYC).", "r²SCAN+rVV10 relaxation of a slab in our DFT code, 2 runs (168 atoms): 10,473 to 12,146 s each on 16 vCPUs (AMD EPYC).", "r²SCAN+rVV10 single point of a slab in our DFT code (168 atoms): 3,136 s on 60 vCPUs (Intel Xeon)."]}